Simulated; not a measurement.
{"material": "Fm-3m ThGe(100) on Fm-3m MgS(100)", "family": "metals on semiconductors and insulators", "design": {"substrate": "MgS", "film": "ThGe", "fit": 1}, "method": "One abrupt interface between two stoichiometric slabs in vacuum, at 0 K, with the film strained to the substrate. Indices are on the axes of each space group's standard setting. Each crystal was relaxed beforehand in r²SCAN+rVV10 in VASP. The learned potential PET-MAD ranked its faces and endings, and with D3 chose the arrangement, and but for magnetic metals and some other magnets set the film's thinning and inner displacements and each slab's far face, which DFT holds as they are. r²SCAN+rVV10 in our DFT code (PAW, 480 eV, dipole correction) relaxed up to 6 Å on each side of the interface, and the same atoms of each slab alone, for up to three pairs of endings. The values are those of the pair with the highest work of separation less the cost of its two cuts, which is the potential's less what the bare slabs gain in DFT. Band edges are those of the unstrained bulk crystals in HSE06, plus any spin–orbit shift from r²SCAN in VASP, lined up by the atoms' potentials in each slab's middle, and followed to the interface along any field there.", "check_against_measurements": {"summary": "The barriers were compared with published measurements on 249 pairs, whatever face was measured and with a pair's two barriers related by its measured gap, and were 0.45 eV off for electrons and 0.53 for holes (root mean square), with the largest misses on wide gaps. Their differences between two substrates under one metal beat predicting none, though for electrons only narrowly without the gaps of over 5 eV, but those between two metals on one substrate didn't: they were 0.44 eV off against 0.38, though 70% of those measured at 0.2 eV or more had the right sign. The works were compared with those of 62 pairs, mostly from liquid drops on ceramics or glass and then raised by 28% (the median by which the solid metals' calculated surface energies exceed their liquids' measured surface tensions), and were 0.76 J/m² too high on average, most of all on nitrides, SiC and diamond, and their differences were worse than predicting none (1.04 against 0.54 J/m²). The dipole is unchecked. Where two metals' barriers were calculated to differ by 0.65 eV or more, the measured difference was typically a third of that, so a ranking of metals is the calculation's, and may not hold in real contacts. The 25 electron barriers that were calculated at 0.6 eV or less, with 1.5 eV or more for holes, were 0.5 eV too low on average. About a fifth of the library was added after this comparison: most of its magnets, ordered alloys and semimetals, every crystal of over 24 atoms, and those with Pr, Nd or a noble gas. Eleven electron barriers with those metals, seven of them Cr's, were then 0.77 eV off, or 0.43 without Cr on BN, which was 2.2 eV too low. Three more were stopped unfinished.", "properties": {"electron barrier": {"bar": "missed, with an error in a change of substrate of 0.63 eV, against a bar of 0.40 and 1.31 for predicting no change", "least_change_taken_as_resolved": "0.65 eV"}, "hole barrier": {"bar": "missed, with an error in a change of substrate of 0.80 eV, against a bar of 0.40 and 1.71 for predicting no change", "least_change_taken_as_resolved": "0.8 eV"}}, "failed": {"a barrier's change between two metals on one substrate": "an error of 0.44 eV, against a bar of 0.40 and 0.38 for predicting no change", "work of separation": "an error in a change of 1.04 J/m², against a bar of 0.45 and 0.54 for predicting no change"}}, "known_limit": "Against measurements of liquid metals on crystals with a gap, this method's works of separation did worse than predicting no change. They are those of ideal, clean faces, and can be many times the measured ones, above all on diamond, SiC and nitrides. Our DFT code often warns that a k-mesh, which is shifted off Γ, lacks the crystal's symmetry. For 107 bulk crystals with that warning, the HSE06 gaps were within 0.1 eV of VASP's. Its effect on the slabs is untested.", "warnings": ["Nothing tests how far the two crystals would react in time, or whether this interface could be grown. Other faces, endings or oxygen contents can give very different values."], "substrate": {"formula": "MgS", "space_group": "Fm-3m", "lattice_lengths_A": [5.18, 5.18, 5.18], "face": "(100)", "cells_in_the_ending": 1, "outer_planes_before_relaxing": "MgS, MgS at 2.6 Å", "on_the_relaxed_bare_face": "each element's outermost atom lies at a depth of 0.0 Å for S and 0.2 Å for Mg", "hse06_gap_eV": 3.83, "r2scan_rvv10_gap_without_spin_orbit_coupling_eV": 3.46, "spin_orbit_coupling_included": false, "bare_ionisation_energy_eV": 5.99, "bare_electron_affinity_eV": 2.16}, "film": {"formula": "ThGe", "space_group": "Fm-3m", "lattice_lengths_A": [6.074, 6.074, 6.074], "face": "(100)", "cells_in_the_ending": 1, "outer_planes_before_relaxing": "ThGe, ThGe at 3.0 Å", "on_the_relaxed_bare_face": "each element's outermost atom lies at a depth of 0.0 Å for Ge and 0.1 Å for Th", "note": "The lattice lengths are the unstrained crystal's, and the bare levels the strained film's.", "bare_work_function_eV": 3.73}, "fit": "4 cells of ThGe(100) on 5 of MgS(100), with [01-1] along [01-3], in 67.1 Å² and 102 atoms; the film is strained by −4.7% and −4.7% in the plane and +0.4% along its normal", "values": {"electron_barrier_eV": 1.22, "hole_barrier_eV": 2.61, "work_of_separation_J_per_m2": 0.61, "shortest_distance_across_A": 3.0, "interface_dipole_eV": 0.35}, "standard_errors": {}, "definitions": {"electron_barrier_eV": "The substrate's conduction edge less the Fermi level.", "hole_barrier_eV": "The Fermi level less the substrate's valence edge.", "work_of_separation_J_per_m2": "The energy to part the interface into two relaxed slabs, with the film still strained.", "shortest_distance_across_A": "The shortest distance between an atom of the substrate and one of the film.", "interface_dipole_eV": "How far joining raises the film's levels against the substrate's, from where a common vacuum level puts them."}, "search": ["the learned potential PET-MAD, with D3's dispersion, relaxed 32 placings, and has a work of separation of 0.72 J/m² for this one", "MgS ends, before relaxing and in one cell of its face, in MgS, MgS at 2.6 Å", "ThGe ends, before relaxing and in one cell of its face, in ThGe, ThGe at 3.0 Å"], "other_endings": [], "bonding": "shortest distance across 3.00 Å (Th–S, the film's atom first); contacts within 1.17 times their covalent radii and 0.7 Å of both atoms' shortest: Th–S 7.5 per nm² at 3.00–3.48 Å, Th–Mg 7.5 per nm² at 3.46–3.59 Å", "structure": {"cell_A": [[3.663, 7.326, 0.0], [-7.326, 3.663, 0.0], [0.0, 0.0, 40.96]], "symbols": "Mg S Mg S Mg S Mg S Mg S Mg S Mg S Mg S Mg S Mg S Mg S Mg S Mg S Mg S Mg S Mg S Mg S Mg S Mg S Mg S Mg S Mg S Mg S Mg S Mg S Mg S Mg S Mg S Mg S Mg S Mg S Mg S Mg S Mg S Mg S Th Ge Th Ge Th Ge Th Ge Th Ge Th Ge Th Ge Th Ge Th Ge Th Ge Th Ge Th Ge Th Ge Th Ge Th Ge Th Ge", "substrate_atoms": 70, "positions_from_the_learned_potential_A": [[-0.0, 7.32, 6.7], [-1.83, 5.49, 6.51], [-1.83, 5.49, 9.12], [-3.66, 7.32, 9.2], [-3.66, 3.66, 11.77], [-1.83, 5.49, 11.77], [-1.83, 5.49, 14.36], [-0.0, 3.66, 14.36], [-3.66, 3.66, 16.95], [-1.83, 5.49, 16.95], [-1.83, 5.45, 19.53], [-3.7, 3.66, 19.59], [-3.81, 3.58, 22.15], [-1.74, 5.41, 22.2], [-3.67, 3.66, 6.7], [-1.83, 9.15, 6.51], [-1.83, 9.16, 9.12], [-3.66, 10.99, 9.2], [-3.66, 7.33, 11.77], [-1.83, 9.16, 11.77], [-1.83, 9.16, 14.36], [-0.0, 7.33, 14.36], [-3.66, 7.33, 16.95], [-1.83, 9.16, 16.95], [-1.88, 9.16, 19.53], [-3.65, 7.29, 19.58], [-3.57, 7.19, 22.14], [-1.92, 9.07, 22.21], [-3.67, 7.32, 6.7], [-5.5, 5.49, 6.51], [-5.49, 5.49, 9.12], [-0.0, 3.66, 9.2], [0.0, 0.0, 11.77], [-5.49, 5.49, 11.77], [-5.49, 5.49, 14.36], [-3.66, 3.66, 14.36], [0.0, 0.0, 16.95], [-5.49, 5.49, 16.95], [-5.49, 5.5, 19.49], [-0.0, 0.04, 19.58], [-0.09, 0.16, 22.14], [-5.49, 5.5, 22.22], [3.66, 7.32, 6.7], [1.83, 5.49, 6.51], [1.83, 5.49, 9.12], [-0.0, 7.32, 9.2], [-0.0, 3.66, 11.77], [1.83, 5.49, 11.77], [1.83, 5.49, 14.36], [-3.66, 7.33, 14.36], [-0.0, 3.66, 16.95], [1.83, 5.49, 16.95], [1.88, 5.5, 19.53], [0.04, 3.67, 19.58], [0.15, 3.76, 22.13], [1.92, 5.59, 22.2], [-0.0, 3.66, 6.7], [-1.83, 1.83, 6.51], [-1.83, 1.83, 9.12], [-3.66, 3.66, 9.2], [-0.0, 7.33, 11.77], [-1.83, 1.83, 11.77], [-1.83, 1.83, 14.36], [-0.0, 0.0, 14.36], [-0.0, 7.33, 16.95], [-1.83, 1.83, 16.95], [-1.83, 1.89, 19.53], [-0.0, 7.33, 19.47], [-0.0, 7.33, 21.84], [-1.92, 1.92, 22.2], [-0.89, 0.92, 34.19], [0.02, 7.33, 34.45], [0.03, 7.33, 31.2], [-0.89, 0.92, 31.24], [-0.89, 0.92, 28.22], [0.02, 7.33, 28.18], [0.02, 7.33, 25.31], [-0.86, 0.88, 25.11], [0.94, 4.58, 34.19], [-1.81, 3.67, 34.45], [-1.81, 3.67, 31.2], [0.94, 4.58, 31.24], [0.94, 4.58, 28.22], [-1.81, 3.67, 28.13], [-1.81, 3.67, 25.12], [0.89, 4.55, 25.11], [-4.55, 2.75, 34.19], [-3.64, 9.16, 34.45], [-3.64, 9.16, 31.2], [-4.56, 2.75, 31.24], [-4.56, 2.76, 28.22], [-3.64, 9.17, 28.12], [-3.64, 9.16, 25.12], [-4.52, 2.8, 25.11], [-2.72, 6.41, 34.19], [-5.47, 5.5, 34.45], [-5.47, 5.5, 31.2], [-2.72, 6.41, 31.24], [-2.73, 6.42, 28.22], [-5.48, 5.5, 28.2], [-5.48, 5.5, 25.23], [-2.77, 6.46, 25.12]], "relaxed_positions_A": [[-0.0, 7.32, 6.7], [-1.83, 5.49, 6.51], [-1.83, 5.49, 9.12], [-3.66, 7.32, 9.2], [-3.66, 3.66, 11.77], [-1.83, 5.49, 11.77], [-1.83, 5.49, 14.36], [0.0, 3.66, 14.36], [-3.66, 3.66, 16.95], [-1.83, 5.49, 16.95], [-1.83, 5.44, 19.57], [-3.7, 3.66, 19.56], [-3.82, 3.56, 22.19], [-1.73, 5.41, 22.16], [-3.67, 3.66, 6.7], [-1.83, 9.15, 6.51], [-1.83, 9.16, 9.12], [-3.66, 10.99, 9.2], [-3.66, 7.33, 11.77], [-1.83, 9.16, 11.77], [-1.83, 9.16, 14.36], [0.0, 7.33, 14.36], [-3.66, 7.33, 16.95], [-1.83, 9.16, 16.95], [-1.89, 9.16, 19.57], [-3.66, 7.28, 19.56], [-3.55, 7.17, 22.19], [-1.92, 9.06, 22.17], [-3.67, 7.32, 6.7], [-5.5, 5.49, 6.51], [-5.49, 5.49, 9.12], [-0.0, 3.66, 9.2], [0.0, 0.0, 11.77], [-5.49, 5.49, 11.77], [-5.49, 5.49, 14.36], [-3.66, 3.66, 14.36], [0.0, 0.0, 16.95], [-5.49, 5.49, 16.95], [-5.49, 5.49, 19.53], [-0.0, 0.04, 19.56], [-0.11, 0.16, 22.19], [-5.49, 5.5, 22.22], [3.66, 7.32, 6.7], [1.83, 5.49, 6.51], [1.83, 5.49, 9.12], [-0.0, 7.32, 9.2], [0.0, 3.66, 11.77], [1.83, 5.49, 11.77], [1.83, 5.49, 14.36], [-3.66, 7.33, 14.36], [0.0, 3.66, 16.95], [1.83, 5.49, 16.95], [1.89, 5.5, 19.57], [0.04, 3.66, 19.56], [0.16, 3.77, 22.18], [1.92, 5.6, 22.16], [-0.0, 3.66, 6.7], [-1.83, 1.83, 6.51], [-1.83, 1.83, 9.12], [-3.66, 3.66, 9.2], [0.0, 7.33, 11.77], [-1.83, 1.83, 11.77], [-1.83, 1.83, 14.36], [0.0, 0.0, 14.36], [0.0, 7.33, 16.95], [-1.83, 1.83, 16.95], [-1.83, 1.89, 19.57], [-0.0, 7.33, 19.45], [-0.0, 7.33, 21.83], [-1.93, 1.92, 22.16], [-0.9, 0.92, 34.29], [0.01, 7.33, 34.55], [0.01, 7.33, 31.31], [-0.9, 0.92, 31.34], [-0.89, 0.92, 28.26], [0.01, 7.33, 28.23], [0.01, 7.33, 25.29], [-0.87, 0.88, 25.2], [0.93, 4.58, 34.29], [-1.82, 3.67, 34.55], [-1.82, 3.67, 31.31], [0.93, 4.58, 31.34], [0.93, 4.57, 28.27], [-1.82, 3.67, 28.23], [-1.82, 3.67, 25.17], [0.88, 4.54, 25.21], [-4.57, 2.75, 34.29], [-3.65, 9.16, 34.55], [-3.65, 9.16, 31.31], [-4.57, 2.75, 31.34], [-4.56, 2.76, 28.26], [-3.65, 9.16, 28.23], [-3.65, 9.16, 25.17], [-4.52, 2.79, 25.21], [-2.73, 6.41, 34.29], [-5.48, 5.5, 34.55], [-5.48, 5.5, 31.31], [-2.74, 6.42, 31.34], [-2.74, 6.42, 28.26], [-5.48, 5.5, 28.29], [-5.48, 5.5, 25.22], [-2.77, 6.46, 25.21]], "largest_force_eV_per_A": 0.027}, "run_times": ["structure search with the learned potential PET-MAD and D3 (102 atoms): 114 s on 16 vCPUs (AMD EPYC).", "r²SCAN+rVV10 potentials and edges of a bulk crystal in our DFT code (2 atoms): 3 s on 16 vCPUs (AMD EPYC).", "HSE06 band edges of a bulk crystal in our DFT code (2 atoms): 4 s on 16 vCPUs (AMD EPYC).", "r²SCAN+rVV10 relaxation of a slab in our DFT code, 3 runs (32 to 102 atoms): 21 to 177 s each on 16 vCPUs (AMD EPYC, Intel Xeon).", "r²SCAN+rVV10 single point of a slab in our DFT code, 3 runs (32 to 102 atoms): 33 to 282 s each on 16 vCPUs (AMD EPYC, Intel Xeon)."]}